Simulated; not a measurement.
{"property": "migration barrier, by several methods", "host": "InP", "host_structure": "zinc-blende", "defect": "interstitial Mo", "charge": 1, "unpaired_electrons": 5, "definition": "The highest point of the lowest path that was found on which the guest can travel without end in at least one direction, counted from the defect's lowest form (a form is a relaxed local minimum), at a fixed charge and spin. As for diffusion in equilibrium, the path needn't pass through that form, though a guest that starts there has to get out of it first. The guest may take a host atom's site while that atom stays beside it (within 3.3 Å for the lowest form, unless the path has a lower one, and about 4.7 Å on the way, or 0.3 Å more in the larger cell). It leaves out the energy to form the defect, and any trapping at others. That path is r²SCAN's, for travel in all three dimensions. A rough first look in r²SCAN tried the charges +4, +3, +2, +1 and 0. This one was taken as the lowest of those over part of the gap. It needn't be the stable one at a given Fermi level.", "in_every_method": "The structures are r²SCAN's, in fixed supercells on the host's r²SCAN lattice, and the other methods' values are at those. A method shares the doubts of those that it builds on. There is no zero-point, thermal or spin–orbit term, and the two functionals have no added dispersion term. The number of unpaired electrons is held. A charged cell has a uniform background, and no correction, which would nearly cancel in a barrier.", "check_against_measurements": "The measured barriers were of guests and vacancies, mostly in silicon, all under 2.1 eV, and none of a halogen. RPA+ and CCSD(T) came no nearer than r²SCAN. The search can miss a lower form or path, which no later method would mend, and a measured barrier can include trapping or be along a harder direction.", "methods": [{"method": "r²SCAN", "program": "dft", "how": "Plane-wave PAW DFT, on the host's r²SCAN lattice, with the supercell fixed and all atoms free. Forms were relaxed from many starts and joined by climbing-image elastic bands, in r²SCAN at 420 eV, in 64 sites with 2×2×2 k-points. The search then went on from its low forms and hops in 216 sites with one mean-value k-point. In all it took 161 relaxations and 84 bands in r²SCAN. r²SCAN's barrier is from single points on the deciding structures, at 520 eV with 2×2×2 k-points. Those runs were made earlier, and aren't among the times below.", "known_error": "It missed 20 measured barriers in covalent semiconductors by 0.11 eV on average (at worst 0.75 too low).", "doubts": ["Some of these results are doubtful; see the notes after them."], "barrier_eV": 1.0, "notes_on_the_results": {"doubts": ["The test that the top is a first-order saddle didn't settle."]}}, {"method": "HSE06", "program": "dft", "how": "r²SCAN's value, plus the change from r²SCAN to HSE06 in self-consistent single points, in 64 sites at 520 eV with 2×2×2 k-points.", "known_error": "It missed 20 measured barriers in covalent semiconductors by 0.14 eV on average (at worst 0.76 too low).", "barrier_eV": 1.03}, {"method": "RPA+ on r²SCAN's orbitals", "program": "dft", "how": "r²SCAN's value, plus the change from r²SCAN to exact exchange with random-phase correlation and a local short-range correction, evaluated once on r²SCAN's orbitals. That is for the whole cell of 64 sites at 500 eV, without the cores' correlation, at the one k-point (½, ½, 0).", "known_error": "It missed 19 measured barriers in covalent semiconductors by 0.11 eV on average (at worst 0.78 too low). Another k-point moved its change by up to 0.24 eV in a test with a small gap, and by 0.03 or less in four others.", "barrier_eV": 1.01, "each_run_with_its_scf": ["31.2 minutes on 32 vCPUs, with 26 GiB", "27.8 minutes on 32 vCPUs, with 26 GiB"]}, {"method": "RPA+ on HSE06's orbitals", "program": "dft", "how": "HSE06's value, plus the change from HSE06 to exact exchange with random-phase correlation and a local short-range correction, evaluated once on HSE06's orbitals. That is for the whole cell of 64 sites at 500 eV, without the cores' correlation, at the one k-point (½, ½, 0).", "known_error": "It missed 20 measured barriers in covalent semiconductors by 0.11 eV on average (at worst 0.77 too low). Other k-points moved its change by up to 0.05 eV in five hops in Si and Ge.", "barrier_eV": 1.01, "each_run_with_its_scf": ["39.1 minutes on 32 vCPUs, with 39 GiB", "39.9 minutes on 32 vCPUs, with 39 GiB"]}, {"method": "CCSD(T) embedded in RPA+", "program": "dft", "how": "The value in RPA+ on HSE06's orbitals, plus the change when coupled cluster with singles, doubles and perturbative triples replaces it for a region around the defect, in the same cell and at the same k-point. It keeps about 8 to 11 virtual natural orbitals for each occupied one, with an MP2 correction for more. The rest of the crystal stays in RPA+.", "known_error": "It missed 20 measured barriers in covalent semiconductors by 0.11 eV on average (at worst 0.73 too low). A larger region or more virtual orbitals moved it by up to 0.03 eV in five simple closed-shell hops.", "why_null": "It wasn't run, since a region of whole shells, with all the nearest neighbours of the atoms that change, would have over about 33 occupied orbitals, the limit that was set for these machines' memory.", "barrier_eV": null}], "structures": {"about": "r²SCAN's places in the smaller cell, in Å, of the atoms near the change, at the minimum and then at the saddle, where like atoms are paired by nearness. The saddle needn't lie beside the minimum, so the arrows needn't show a single hop, and an atom's periodic image may be nearer to the guest than the place that is shown.", "unit_cell_ang": [[5.907, 0.0, 0.0], [0.0, 5.907, 0.0], [0.0, 0.0, 5.907]], "supercell_ang": [[0.0, 0.0, 11.814], [11.814, 0.0, 0.0], [0.0, 11.814, 0.0]], "atoms": ["Mo 0.00 0.00 0.00 → -1.26 1.67 1.18", "P -1.48 1.49 -1.49 → -1.42 1.52 -1.42", "P -1.48 -1.49 1.49 → -1.48 -1.47 1.48", "P 1.50 -1.49 -1.49 → 1.48 -1.48 -1.47", "P 1.50 1.49 1.49 → 1.41 1.52 1.43", "P -1.48 4.44 1.50 → -1.42 4.35 1.43", "In 0.01 3.06 0.00 → 0.32 3.26 -0.30", "In -3.04 0.00 0.00 → -3.08 -0.14 -0.07", "In 0.01 0.00 3.06 → 0.05 -0.09 3.07", "In -2.95 2.95 2.96 → -3.03 2.98 3.07", "In 0.01 0.00 -3.05 → 0.01 0.00 -2.93", "In 0.01 -3.06 0.00 → 0.01 -2.95 0.00", "In 3.07 0.00 0.00 → 2.94 0.01 0.01", "P -4.44 1.49 1.49 → -4.41 1.46 1.48", "P -1.48 1.49 4.45 → -1.47 1.46 4.46"]}, "run_times": ["r²SCAN single point, in the DFT code, 2 runs (65 atoms): 47 to 54 s each on 16 vCPUs (AMD EPYC).", "HSE06 single point, in the DFT code, 2 runs (65 atoms): 401 to 428 s each on 16 vCPUs (AMD EPYC).", "RPA+ single point on r²SCAN's orbitals, in the DFT code, 2 runs (65 atoms): 1,670 to 1,876 s each on 32 vCPUs (AMD EPYC).", "RPA+ single point on HSE06's orbitals, in the DFT code, 2 runs (65 atoms): 2,350 to 2,395 s each on 32 vCPUs (AMD EPYC)."]}